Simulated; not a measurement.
{"material": "P4₂/mnm RuIn₃(100) on P4₁2₁2 TeO₂(110)", "family": "junctions of semiconductors and insulators", "design": {"substrate": "TeO2", "film": "RuIn3", "fit": 1}, "method": "One abrupt interface between two stoichiometric slabs in vacuum, at 0 K, with the film strained to the substrate. Indices are on the axes of each space group's standard setting. Each crystal was relaxed beforehand in r²SCAN+rVV10 in VASP. The learned potential PET-MAD ranked its faces and endings, and with D3 chose the arrangement, and but for magnetic metals and some other magnets set the film's thinning and inner displacements and each slab's far face, which DFT holds as they are. r²SCAN+rVV10 in our DFT code (PAW, 480 eV, dipole correction) relaxed up to 6 Å on each side of the interface, and the same atoms of each slab alone, for up to three pairs of endings. The values are those of the pair with the highest work of separation less the cost of its two cuts, which is the potential's less what the bare slabs gain in DFT. Band edges are those of the unstrained bulk crystals in HSE06, plus any spin–orbit shift from r²SCAN in VASP, lined up by the atoms' potentials in each slab's middle, and followed to the interface along any field there.", "check_against_measurements": {"summary": "The valence offsets were compared with published measurements on 103 pairs, whatever face was measured, and the conduction offsets on 40, many of them derived from measured gaps. They were 0.91 and 0.93 eV off (root mean square). Half of the valence offsets were within 0.38 eV, but 19 missed by over 1 eV, and the worst by 3.9 eV. Sorted afterwards, those with a face that is said to be made neutral by a partly filled plane, or with a warning of a field, did no better than predicting no change, and those with a gap of over 6 eV were about 1.2 eV off. The work and the dipole are unchecked. About a fifth of the library was added after this comparison: most of its magnets, ordered alloys and semimetals, every crystal of over 24 atoms, and those with Pr, Nd or a noble gas.", "properties": {"valence offset": {"bar": "missed, with a mean error in a change of 0.92 eV, against a bar of 0.35 and 1.76 for predicting no change", "least_change_taken_as_resolved": "0.95 eV"}, "conduction offset": {"bar": "missed, with a mean error in a change of 0.70 eV, against a bar of 0.35 and 1.42 for predicting no change", "least_change_taken_as_resolved": "0.95 eV"}}}, "warnings": ["Nothing tests how far the two crystals would react in time, or whether this interface could be grown. Other faces, endings or oxygen contents can give very different values."], "caution": "Some of these results are doubtful; see the notes after them.", "substrate": {"formula": "TeO2", "space_group": "P4_12_12", "lattice_lengths_A": [4.776, 4.776, 7.6], "face": "(110)", "cells_in_the_ending": 1, "outer_planes_before_relaxing": "O, Te₂ at 0.5 Å, O at 0.8 Å, O₂ at 1.7 Å (the cut goes through a plane of TeO₂, and leaves it partly filled, with O)", "on_the_relaxed_bare_face": "each element's outermost atom lies at a depth of 0.0 Å for O and 0.8 Å for Te", "hse06_gap_eV": 4.13, "r2scan_rvv10_gap_without_spin_orbit_coupling_eV": 3.46, "spin_orbit_coupling_included": true, "bare_ionisation_energy_eV": 6.52, "bare_electron_affinity_eV": 2.39}, "film": {"formula": "RuIn3", "space_group": "P4_2/mnm", "lattice_lengths_A": [7.008, 7.008, 7.279], "face": "(100)", "cells_in_the_ending": 1, "outer_planes_before_relaxing": "In, RuIn₂ at 1.1 Å, RuIn₂ at 2.4 Å (the cut goes through a plane of In₂, and leaves it partly filled, with In)", "on_the_relaxed_bare_face": "each element's outermost atom lies at a depth of 0.0 Å for In and 1.3 Å for Ru", "note": "The lattice lengths are the unstrained crystal's, and the bare levels the strained film's.", "hse06_gap_eV": 0.56, "r2scan_rvv10_gap_without_spin_orbit_coupling_eV": 0.38, "spin_orbit_coupling_included": true, "bare_ionisation_energy_eV": 4.62, "bare_electron_affinity_eV": 4.06}, "fit": "1 cell of RuIn₃(100) on 1 of TeO₂(110), with [010] along [1-10], in 51.3 Å² and 128 atoms; the film is strained by +4.4% and −3.6% in the plane and +0.3% along its normal", "values": {"valence_offset_eV": 0.93, "conduction_offset_eV": -2.64, "work_of_separation_J_per_m2": 1.84, "shortest_distance_across_A": 2.02, "interface_dipole_eV": -0.97, "alignment": "straddling (type I), with the lower conduction edge in RuIn₃ and the higher valence edge in RuIn₃"}, "standard_errors": {}, "definitions": {"valence_offset_eV": "The film's valence edge less the substrate's.", "conduction_offset_eV": "The film's conduction edge less the substrate's.", "work_of_separation_J_per_m2": "The energy to part the interface into two relaxed slabs, with the film still strained.", "shortest_distance_across_A": "The shortest distance between an atom of the substrate and one of the film.", "interface_dipole_eV": "How far joining raises the film's levels against the substrate's, from where a common vacuum level puts them."}, "search": ["the learned potential PET-MAD, with D3's dispersion, relaxed 32 placings of 2 pairs of endings, and has a work of separation of 1.92 J/m² for this one", "TeO₂ ends, before relaxing and in one cell of its face, in O, Te₂ at 0.5 Å, O at 0.8 Å, O₂ at 1.7 Å (the cut goes through a plane of TeO₂, and leaves it partly filled, with O)", "RuIn₃ ends, before relaxing and in one cell of its face, in In, RuIn₂ at 1.1 Å, RuIn₂ at 2.4 Å (the cut goes through a plane of In₂, and leaves it partly filled, with In)"], "other_endings": ["in the same DFT with TeO₂ ending in Te₂, O₂ at 0.4 Å, O₂ at 1.3 Å, O₂ at 2.0 Å (the cut goes through a plane of Te₄, and leaves it partly filled, with Te₂), which ranks 0.16 J/m² behind: valence offset +1.44 eV, conduction offset −2.12 eV, dipole +0.00 eV and work of separation 1.60 J/m², with a bare ionisation energy of 6.07 eV for TeO₂ and In–O nearest across (its joined cell's furthest atom, of In, moved 0.80 Å; less sure, for a field in a slab, next to no gap in the joined cell, states deep in a bare slab's gap and the start of a reaction or of mixing)"], "bonding": "shortest distance across 2.02 Å (In–O, the film's atom first); contacts within 1.17 times their covalent radii and 0.7 Å of both atoms' shortest: In–O 7.8 per nm² at 2.02–2.33 Å, Ru–Te 3.9 per nm² at 2.62–2.64 Å", "structure": {"cell_A": [[6.754, 0.0, 0.0], [0.0, 7.6, 0.0], [0.0, 0.0, 60.48]], "symbols": "O Te Te O O O O O O O Te Te Te Te O O O O O O O O Te Te Te Te O O O O O O O O Te Te Te Te O O O O O O O O Te Te Te Te O O O O O O O O Te Te Te Te O O O O O O O Te Te O In In In Ru Ru In In In In In In Ru Ru In In In In In In Ru Ru In In In In In In Ru Ru In In In In In In Ru Ru In In In In In In Ru Ru In In In In In In Ru Ru In In In", "substrate_atoms": 72, "positions_from_the_learned_potential_A": [[5.14, 2.94, 7.13], [3.64, 2.23, 7.83], [6.25, 7.58, 7.94], [4.35, 0.4, 8.13], [0.32, 1.21, 9.05], [6.2, 6.06, 9.0], [2.92, 5.31, 9.84], [3.8, 2.48, 9.74], [1.27, 3.25, 10.61], [5.36, 4.21, 10.86], [3.27, 3.94, 10.99], [0.09, 1.89, 11.13], [6.54, 5.65, 11.08], [3.31, 7.56, 11.26], [5.35, 7.08, 11.48], [1.26, 0.44, 11.56], [3.74, 1.36, 12.48], [2.92, 6.15, 12.47], [6.38, 5.25, 13.18], [0.41, 2.4, 13.14], [4.71, 3.31, 14.1], [2.04, 4.29, 14.1], [0.0, 3.8, 14.35], [3.53, 1.9, 14.5], [3.22, 5.7, 14.5], [0.0, 0.0, 14.66], [2.04, 7.11, 14.91], [4.71, 0.49, 14.91], [0.41, 1.41, 15.84], [6.35, 6.19, 15.84], [2.97, 5.21, 16.55], [3.78, 2.39, 16.55], [1.34, 3.31, 17.47], [5.42, 4.29, 17.47], [3.38, 3.8, 17.73], [0.15, 1.9, 17.88], [6.6, 5.7, 17.88], [3.38, 0.0, 18.04], [5.42, 7.11, 18.29], [1.34, 0.49, 18.29], [3.78, 1.41, 19.22], [2.97, 6.19, 19.22], [6.35, 5.21, 19.92], [0.41, 2.39, 19.92], [4.71, 3.31, 20.85], [2.04, 4.29, 20.85], [0.0, 3.8, 21.1], [3.53, 1.9, 21.26], [3.22, 5.7, 21.26], [0.0, 0.0, 21.41], [2.04, 7.11, 21.67], [4.71, 0.49, 21.67], [0.41, 1.38, 22.65], [6.31, 6.15, 22.54], [2.9, 5.18, 23.26], [3.73, 2.4, 23.27], [1.26, 3.28, 24.44], [5.38, 4.3, 24.26], [3.38, 3.83, 24.5], [0.06, 1.83, 24.75], [6.61, 5.72, 24.64], [3.3, 7.43, 25.01], [5.37, 7.09, 25.0], [1.22, 0.4, 25.21], [3.65, 0.83, 26.59], [2.9, 5.81, 25.82], [6.45, 5.28, 26.67], [6.74, 2.38, 26.78], [3.23, 2.69, 28.71], [0.9, 3.96, 27.48], [4.51, 4.05, 28.08], [3.42, 5.57, 28.66], [0.85, 0.25, 53.35], [5.08, 2.14, 52.18], [5.08, 5.96, 52.18], [3.15, 0.25, 52.1], [6.38, 4.05, 50.82], [1.71, 5.77, 51.15], [1.71, 2.34, 51.16], [4.04, 4.05, 49.78], [4.05, 0.25, 49.76], [6.44, 2.21, 48.72], [6.44, 5.9, 48.72], [1.73, 4.06, 48.67], [5.11, 0.25, 47.4], [3.04, 6.03, 47.4], [3.04, 2.08, 47.41], [0.71, 0.26, 46.29], [0.71, 4.06, 46.29], [5.12, 2.1, 45.19], [5.13, 6.02, 45.18], [3.06, 0.25, 45.18], [6.43, 4.05, 43.89], [1.75, 5.89, 43.88], [1.75, 2.22, 43.89], [4.09, 4.06, 42.78], [4.08, 0.26, 42.78], [6.42, 2.22, 41.67], [6.42, 5.89, 41.67], [1.74, 4.06, 41.67], [5.11, 0.25, 40.37], [3.04, 6.03, 40.38], [3.04, 2.08, 40.38], [0.71, 0.26, 39.26], [0.71, 4.06, 39.26], [5.12, 2.1, 38.16], [5.13, 6.02, 38.15], [3.06, 0.25, 38.16], [6.43, 4.05, 36.86], [1.75, 5.89, 36.86], [1.75, 2.22, 36.86], [4.09, 4.06, 35.75], [4.08, 0.26, 35.75], [6.42, 2.22, 34.64], [6.42, 5.89, 34.64], [1.74, 4.06, 34.64], [5.11, 0.26, 33.37], [3.08, 6.01, 33.35], [3.07, 2.1, 33.35], [0.71, 0.23, 32.34], [0.58, 4.08, 32.31], [5.09, 2.04, 30.97], [5.06, 6.05, 30.91], [3.06, 0.25, 31.16], [6.5, 4.05, 29.82], [1.67, 5.89, 29.98], [1.62, 2.2, 30.09], [3.59, 0.35, 28.54]], "relaxed_positions_A": [[5.14, 2.94, 7.13], [3.64, 2.23, 7.83], [6.25, 7.58, 7.94], [4.35, 0.4, 8.13], [0.32, 1.21, 9.05], [6.2, 6.06, 9.0], [2.92, 5.31, 9.84], [3.8, 2.48, 9.74], [1.27, 3.25, 10.61], [5.36, 4.21, 10.86], [3.27, 3.94, 10.99], [0.09, 1.89, 11.13], [6.54, 5.65, 11.08], [3.31, 7.56, 11.26], [5.35, 7.08, 11.48], [1.26, 0.44, 11.56], [3.74, 1.36, 12.48], [2.92, 6.15, 12.47], [6.38, 5.25, 13.18], [0.41, 2.4, 13.14], [4.71, 3.31, 14.1], [2.04, 4.29, 14.1], [0.0, 3.8, 14.35], [3.53, 1.9, 14.5], [3.22, 5.7, 14.5], [0.0, 0.0, 14.66], [2.04, 7.11, 14.91], [4.71, 0.49, 14.91], [0.41, 1.41, 15.84], [6.35, 6.19, 15.84], [2.97, 5.21, 16.55], [3.78, 2.39, 16.55], [1.34, 3.31, 17.47], [5.42, 4.29, 17.47], [3.38, 3.8, 17.73], [0.15, 1.9, 17.88], [6.6, 5.7, 17.88], [3.38, 0.0, 18.04], [5.42, 7.11, 18.29], [1.34, 0.49, 18.29], [3.78, 1.41, 19.22], [2.97, 6.19, 19.22], [6.35, 5.21, 19.92], [0.41, 2.39, 19.92], [4.71, 3.31, 20.85], [2.04, 4.29, 20.85], [0.0, 3.8, 21.1], [3.53, 1.9, 21.26], [3.22, 5.7, 21.26], [0.0, 0.0, 21.41], [2.04, 7.11, 21.67], [4.71, 0.49, 21.67], [0.42, 1.37, 22.65], [6.31, 6.17, 22.55], [2.91, 5.17, 23.29], [3.74, 2.38, 23.29], [1.27, 3.25, 24.49], [5.39, 4.3, 24.26], [3.4, 3.81, 24.49], [0.06, 1.8, 24.71], [6.61, 5.71, 24.61], [3.29, 7.41, 25.0], [5.37, 7.05, 25.05], [1.23, 0.4, 25.21], [3.66, 0.91, 26.51], [2.9, 5.88, 25.94], [6.52, 5.23, 26.66], [6.71, 2.37, 26.77], [3.35, 2.66, 28.74], [0.95, 3.9, 27.41], [4.57, 4.02, 28.03], [3.57, 5.54, 28.78], [0.87, 0.26, 53.32], [5.11, 2.15, 52.15], [5.11, 5.97, 52.15], [3.17, 0.26, 52.06], [6.4, 4.06, 50.79], [1.73, 5.78, 51.11], [1.73, 2.35, 51.12], [4.07, 4.06, 49.74], [4.08, 0.26, 49.73], [6.46, 2.22, 48.68], [6.46, 5.91, 48.68], [1.75, 4.07, 48.63], [5.14, 0.26, 47.37], [3.06, 6.04, 47.37], [3.06, 2.09, 47.37], [0.73, 0.27, 46.26], [0.73, 4.07, 46.26], [5.14, 2.11, 45.16], [5.15, 6.03, 45.15], [3.08, 0.26, 45.15], [6.46, 4.06, 43.85], [1.77, 5.9, 43.85], [1.78, 2.23, 43.86], [4.11, 4.07, 42.74], [4.11, 0.27, 42.75], [6.44, 2.23, 41.64], [6.45, 5.9, 41.64], [1.76, 4.06, 41.64], [5.14, 0.26, 40.34], [3.06, 6.04, 40.34], [3.06, 2.09, 40.34], [0.73, 0.27, 39.23], [0.73, 4.07, 39.23], [5.14, 2.11, 38.13], [5.15, 6.03, 38.12], [3.08, 0.26, 38.12], [6.46, 4.06, 36.83], [1.77, 5.9, 36.82], [1.78, 2.23, 36.83], [4.11, 4.07, 35.71], [4.11, 0.27, 35.72], [6.44, 2.23, 34.61], [6.45, 5.9, 34.61], [1.76, 4.06, 34.61], [5.13, 0.28, 33.32], [3.14, 5.99, 33.29], [3.1, 2.11, 33.3], [0.74, 0.2, 32.3], [0.59, 4.1, 32.26], [5.17, 2.02, 30.91], [5.05, 5.99, 30.72], [3.12, 0.23, 31.15], [6.56, 4.02, 29.76], [1.7, 5.9, 29.93], [1.72, 2.24, 30.12], [3.6, 0.37, 28.45]], "largest_force_eV_per_A": 0.072}, "notes_on_the_results": {"warnings": ["TeO₂'s bare levels, and so the dipole, are those of its partly filled plane, and may be far from a real surface's. So may the line-up, where the crystals hardly bond.", "Alone, the slab of RuIn₃ carries a field, by which its bare levels were moved 0.14 eV.", "Alone, the slab of RuIn₃ has states deep in its gap, as a face that isn't fully reconstructed does. Its bare levels, the dipole and the work may therefore be far from a real surface's, and so may the line-up where the crystals hardly bond.", "The joined cell has next to no gap in r²SCAN, so the offsets depend on how the states there are filled.", "The joined cell has rearranged, moving an atom of O in TeO₂ by 2.4 Å, and another search could end elsewhere.", "The crystals have begun to react or mix, and the values include that. These atoms have lost at least half of their shortest bonds to their own crystal, and are bonded to the other: 1 O of TeO₂ (from Te to In)."]}, "run_times": ["structure search with the learned potential PET-MAD and D3 (128 atoms): 812 s on 16 vCPUs (AMD EPYC).", "r²SCAN+rVV10 potentials and edges of a bulk crystal in our DFT code, 2 runs (12 to 16 atoms): 5 to 7 s each on 16 vCPUs (AMD EPYC).", "HSE06 band edges of a bulk crystal in our DFT code (12 atoms): 10 s on 16 vCPUs (AMD EPYC).", "HSE06 band edges of a bulk crystal in our DFT code (16 atoms): 5 s on 60 vCPUs (AMD EPYC).", "r²SCAN+rVV10 relaxation of a slab in our DFT code, 5 runs (56 to 128 atoms): 75 to 1,287 s each on 16 vCPUs (AMD EPYC).", "r²SCAN+rVV10 single point of a slab in our DFT code, 5 runs (56 to 128 atoms): 38 to 225 s each on 16 vCPUs (AMD EPYC)."]}